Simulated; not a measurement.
{"formula": "Eu2ZnAl7", "space_group": "P4mm", "property": "plasma frequency and Fermi velocity", "method": {"name": "r²SCAN", "program": "The DFT code and BoltzTraP2 26.3.1", "known_error": "In our tests on 28 metals, its plasma frequencies missed the measured ones by 13% in the median and were mostly too high, most of all in the magnets Fe and FeSn, at 1.7 and 2.6 times the measured."}, "notes": ["BoltzTraP2 interpolated the bands from 1632 irreducible k-points. The sums over the Fermi surface are at 300 K, without spin–orbit coupling. The plasma frequency is Drude's, unscreened. All electrons are taken to have one mean free path λ, which isn't calculated. Correlations that make electrons heavier are left out.", "These are the figures of the magnetic order that is given, and can change much with that order.", "The remaining notes are on the crystal's structure and ground state.", "r²SCAN puts Eu's filled 4f levels too high, which narrows the gap of a compound of divalent Eu or closes it, and its volume can be 5% too small.", "r²SCAN can choose the wrong magnetic order in a metal."], "values": {"plasma_frequency_eV": 3.55, "rms_fermi_velocity_1e5_m_per_s": 6.19, "resistivity_times_mean_free_path_1e-16_ohm_m2": 26.8, "lowest_plasma_frequency_eV": 2.06, "highest_plasma_frequency_eV": 4.09, "resistivity_times_mean_free_path_along_best_axis_1e-16_ohm_m2": 20.9, "resistivity_times_mean_free_path_along_worst_axis_1e-16_ohm_m2": 61.2, "spin_polarisation_of_current_percent": -17}, "structure": {"cell": {"a": 4.267, "c": 11.218}, "sites": [["Eu", "1a", 0, 0, 0], ["Eu", "1b", 0.5, 0.5, 0.5001], ["Zn", "1a", 0, 0, 0.3856], ["Al", "1a", 0, 0, 0.6054], ["Al", "1b", 0.5, 0.5, 0.1144], ["Al", "1b", 0.5, 0.5, 0.887], ["Al", "2c", 0.5, 0, 0.2559], ["Al", "2c", 0.5, 0, 0.7473]], "relaxed_in": "r²SCAN", "starting_structure": "a guess, made by putting other elements into another crystal's structure, and relaxing or resizing it with learned potentials"}, "ground_state": {"method": "r²SCAN", "program": "dft", "energy_above_hull_meV_per_atom": 0, "magnetic_order": "ferromagnetic"}, "notes_on_the_results": {"notes": ["The plasma frequency is 4.09 eV in the ab plane and 2.06 along c, with a root mean square of 3.55.", "The resistivity times λ is 20.9 × 10⁻¹⁶ Ω m² in the ab plane and 61.2 along c, with a harmonic mean of 26.8.", "The mean plasma frequency is 2.28 eV for the majority spin and 2.72 eV for the minority spin, which add in squares. In these sums the two spins have 0.15 and 0.10 states per eV and atom, with root-mean-square velocities of 5.14 and 7.52 × 10⁵ m/s. With one relaxation time, the current's spin polarisation is 17%, in favour of the minority spin."]}, "run_times": {"this_property": ["r²SCAN single point with band energies, 11 runs (10 atoms, 512 k-points, spin-polarised): from 13 s (bands at 105 k-points) to 2.2 min (bands at 320 k-points) on 16 vCPUs, summing to 8.8 min.", "BoltzTraP2, band interpolation and Boltzmann transport, 5 runs (10 atoms, 17 bands): from 19 s (252 irreducible k-points) to 30 s (1,632 irreducible k-points) on 4 vCPUs (AMD EPYC), summing to 1.8 min.", "Together these used 2.5 vCPU-hours."]}}